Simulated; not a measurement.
{"material": "P-3m1 SnSe₂(0001) on Fm-3m Mg₂Ge(111)", "family": "junctions of semiconductors and insulators", "design": {"substrate": "Mg2Ge", "film": "SnSe2", "fit": 1}, "method": "One abrupt interface between two stoichiometric slabs in vacuum, at 0 K, with the film strained to the substrate. Indices are on the axes of each space group's standard setting. Each crystal was relaxed beforehand in r²SCAN+rVV10 in VASP. The learned potential PET-MAD ranked its faces and endings, and with D3 chose the arrangement, and but for magnetic metals and some other magnets set the film's thinning and inner displacements and each slab's far face, which DFT holds as they are. r²SCAN+rVV10 in our DFT code (PAW, 480 eV, dipole correction) relaxed up to 6 Å on each side of the interface, and the same atoms of each slab alone, for up to three pairs of endings. The values are those of the pair with the highest work of separation less the cost of its two cuts, which is the potential's less what the bare slabs gain in DFT. Band edges are those of the unstrained bulk crystals in HSE06, plus any spin–orbit shift from r²SCAN in VASP, lined up by the atoms' potentials in each slab's middle, and followed to the interface along any field there.", "check_against_measurements": {"summary": "The valence offsets were compared with published measurements on 103 pairs, whatever face was measured, and the conduction offsets on 40, many of them derived from measured gaps. They were 0.91 and 0.93 eV off (root mean square). Half of the valence offsets were within 0.38 eV, but 19 missed by over 1 eV, and the worst by 3.9 eV. Sorted afterwards, those with a face that is said to be made neutral by a partly filled plane, or with a warning of a field, did no better than predicting no change, and those with a gap of over 6 eV were about 1.2 eV off. The work and the dipole are unchecked. About a fifth of the library was added after this comparison: most of its magnets, ordered alloys and semimetals, every crystal of over 24 atoms, and those with Pr, Nd or a noble gas.", "properties": {"valence offset": {"bar": "missed, with a mean error in a change of 0.92 eV, against a bar of 0.35 and 1.76 for predicting no change", "least_change_taken_as_resolved": "0.95 eV"}, "conduction offset": {"bar": "missed, with a mean error in a change of 0.70 eV, against a bar of 0.35 and 1.42 for predicting no change", "least_change_taken_as_resolved": "0.95 eV"}}}, "known_limit": "Our DFT code often warns that a k-mesh, which is shifted off Γ, lacks the crystal's symmetry. For 107 bulk crystals with that warning, the HSE06 gaps were within 0.1 eV of VASP's. Its effect on the slabs is untested.", "warnings": ["Nothing tests how far the two crystals would react in time, or whether this interface could be grown. Other faces, endings or oxygen contents can give very different values."], "caution": "Some of these results are doubtful; see the notes after them.", "substrate": {"formula": "Mg2Ge", "space_group": "Fm-3m", "lattice_lengths_A": [6.343, 6.343, 6.343], "face": "(111)", "cells_in_the_ending": 1, "outer_planes_before_relaxing": "Mg, Ge at 0.9 Å, Mg at 1.8 Å", "on_the_relaxed_bare_face": "each element's outermost atom lies at a depth of 0.0 Å for Mg and 0.7 Å for Ge", "hse06_gap_eV": 0.42, "r2scan_rvv10_gap_without_spin_orbit_coupling_eV": 0.39, "spin_orbit_coupling_included": true, "bare_ionisation_energy_eV": 3.28, "bare_electron_affinity_eV": 2.86}, "film": {"formula": "SnSe2", "space_group": "P-3m1", "lattice_lengths_A": [3.835, 3.835, 6.22], "face": "(0001)", "cells_in_the_ending": 1, "outer_planes_before_relaxing": "Se, Sn at 1.6 Å", "on_the_relaxed_bare_face": "each element's outermost atom lies at a depth of 0.0 Å for Se and 1.6 Å for Sn", "note": "The lattice lengths are the unstrained crystal's, and the bare levels the strained film's.", "hse06_gap_eV": 1.27, "r2scan_rvv10_gap_without_spin_orbit_coupling_eV": 0.89, "spin_orbit_coupling_included": true, "bare_ionisation_energy_eV": 6.5, "bare_electron_affinity_eV": 5.23}, "fit": "4 cells of SnSe₂(0001) on 3 of Mg₂Ge(111), with [2-1-10] along [1-21], in 52.3 Å² and 111 atoms; the film is strained by +1.3% and +1.3% in the plane and −1.1% along its normal", "values": {"valence_offset_eV": -1.09, "conduction_offset_eV": -0.24, "work_of_separation_J_per_m2": 0.76, "shortest_distance_across_A": 2.66, "interface_dipole_eV": 2.12, "alignment": "staggered (type II), with the lower conduction edge in SnSe₂ and the higher valence edge in Mg₂Ge"}, "standard_errors": {"valence_offset_eV": 0.2, "conduction_offset_eV": 0.2, "interface_dipole_eV": 0.2}, "definitions": {"valence_offset_eV": "The film's valence edge less the substrate's.", "conduction_offset_eV": "The film's conduction edge less the substrate's.", "work_of_separation_J_per_m2": "The energy to part the interface into two relaxed slabs, with the film still strained.", "shortest_distance_across_A": "The shortest distance between an atom of the substrate and one of the film.", "interface_dipole_eV": "How far joining raises the film's levels against the substrate's, from where a common vacuum level puts them.", "standard_errors": "Rough allowances for tied endings, a field in a slab, charge in r²SCAN's bands or a semimetal's gap on the k-mesh. They aren't statistical, and leave out the method's own error."}, "search": ["the learned potential PET-MAD, with D3's dispersion, relaxed 32 placings, and has a work of separation of 0.90 J/m² for this one", "Mg₂Ge ends, before relaxing and in one cell of its face, in Mg, Ge at 0.9 Å, Mg at 1.8 Å", "SnSe₂ ends, before relaxing and in one cell of its face, in Se, Sn at 1.6 Å"], "other_endings": [], "bonding": "shortest distance across 2.66 Å (Se–Mg, the film's atom first); contacts within 1.17 times their covalent radii and 0.7 Å of both atoms' shortest: Se–Mg 5.7 per nm² at 2.66–2.68 Å", "structure": {"cell_A": [[0.0, 7.768, 0.0], [-6.727, -3.884, 0.0], [0.0, 0.0, 61.44]], "symbols": "Mg Ge Mg Mg Ge Mg Mg Ge Mg Mg Ge Mg Mg Ge Mg Mg Ge Mg Mg Ge Mg Mg Ge Mg Mg Ge Mg Mg Ge Mg Mg Ge Mg Mg Ge Mg Mg Ge Mg Mg Ge Mg Mg Ge Mg Mg Ge Mg Mg Ge Mg Mg Ge Mg Mg Ge Mg Mg Ge Mg Mg Ge Mg Se Sn Se Se Sn Se Se Sn Se Se Sn Se Se Sn Se Se Sn Se Se Sn Se Se Sn Se Se Sn Se Se Sn Se Se Sn Se Se Sn Se Se Sn Se Se Sn Se Se Sn Se Se Sn Se", "substrate_atoms": 63, "positions_from_the_learned_potential_A": [[-4.49, 2.59, 6.89], [-4.49, -0.0, 7.59], [-2.24, 1.3, 8.59], [-4.48, -0.0, 10.39], [-2.24, 1.29, 11.33], [-4.48, 2.59, 12.23], [-2.24, 1.29, 14.06], [-4.48, 2.59, 14.97], [-4.48, 0.0, 15.89], [-4.48, 2.59, 17.72], [-4.48, 0.0, 18.64], [-2.24, 1.29, 19.55], [-4.48, 0.0, 21.38], [-2.24, 1.29, 22.3], [-4.48, 2.59, 23.21], [-2.24, 1.29, 25.04], [-4.49, 2.59, 25.94], [-4.49, -0.0, 26.92], [-4.49, 2.59, 28.78], [-4.5, -0.01, 29.62], [-2.24, 1.3, 30.65], [-0.0, 2.59, 6.89], [-0.0, -0.0, 7.59], [-4.48, -2.59, 8.59], [-6.73, 3.88, 10.39], [-4.48, -2.59, 11.33], [-0.0, 2.59, 12.23], [-4.48, -2.59, 14.06], [0.0, 2.59, 14.97], [0.0, 0.0, 15.89], [0.0, 2.59, 17.72], [0.0, 0.0, 18.64], [-4.48, -2.59, 19.55], [0.0, 0.0, 21.38], [-4.48, -2.59, 22.3], [0.0, 2.59, 23.21], [-4.48, -2.59, 25.04], [-0.0, 2.59, 25.91], [-0.0, 0.01, 26.92], [-6.73, -1.29, 28.75], [-6.73, -3.87, 29.62], [-4.49, -2.59, 30.66], [-2.24, -1.29, 6.89], [-2.24, 3.88, 7.59], [-6.73, 1.3, 8.59], [-2.24, 3.88, 10.39], [-6.73, 1.29, 11.33], [-2.24, 6.47, 12.23], [-0.0, 5.18, 14.06], [-2.24, -1.29, 14.97], [-2.24, 3.88, 15.89], [-2.24, -1.29, 17.72], [-2.24, 3.88, 18.64], [-0.0, 5.18, 19.55], [-2.24, 3.88, 21.38], [0.0, 5.18, 22.3], [-2.24, -1.29, 23.21], [0.0, 5.18, 25.04], [-2.24, -1.29, 25.94], [-2.23, 3.88, 26.92], [-2.24, 6.47, 28.79], [-2.23, 3.88, 29.63], [-6.72, 1.29, 30.68], [-5.58, 0.71, 54.55], [-1.09, 4.59, 53.01], [-6.7, 2.65, 51.45], [-5.58, 0.7, 48.44], [-1.1, 4.59, 46.89], [-6.7, 2.64, 45.33], [-5.58, 0.7, 42.29], [-1.1, 4.59, 40.73], [-6.7, 2.64, 39.17], [-5.51, 0.69, 36.25], [-1.02, 4.59, 34.76], [-0.0, 6.41, 33.07], [-5.58, -3.18, 54.55], [-1.09, 0.7, 53.01], [-6.7, -1.24, 51.45], [-5.58, -3.18, 48.44], [-1.1, 0.7, 46.89], [-6.7, -1.24, 45.33], [-5.58, -3.18, 42.29], [-1.1, 0.7, 40.73], [-6.7, -1.24, 39.17], [-5.63, -3.24, 36.25], [-1.15, 0.77, 34.75], [-6.71, -1.25, 33.08], [-2.22, 2.65, 54.55], [-4.46, 2.65, 53.01], [-3.34, 4.59, 51.45], [-2.22, 2.64, 48.44], [-4.46, 2.64, 46.89], [-3.34, 4.59, 45.33], [-2.22, 2.64, 42.29], [-4.46, 2.64, 40.73], [-3.34, 4.59, 39.17], [-2.25, 2.71, 36.25], [-4.46, 2.64, 34.66], [-3.42, 4.65, 33.08], [-2.22, -1.24, 54.55], [-4.46, -1.24, 53.01], [-3.34, 0.71, 51.45], [-2.22, -1.24, 48.44], [-4.46, -1.24, 46.89], [-3.34, 0.7, 45.33], [-2.22, -1.24, 42.29], [-4.46, -1.24, 40.73], [-3.34, 0.7, 39.17], [-2.22, -1.24, 36.23], [-4.5, -1.31, 34.75], [-3.25, 0.72, 33.08]], "relaxed_positions_A": [[-4.49, 2.59, 6.89], [-4.49, -0.0, 7.59], [-2.24, 1.3, 8.59], [-4.48, -0.0, 10.39], [-2.24, 1.29, 11.33], [-4.48, 2.59, 12.23], [-2.24, 1.29, 14.06], [-4.48, 2.59, 14.97], [-4.48, 0.0, 15.89], [-4.48, 2.59, 17.72], [-4.48, 0.0, 18.64], [-2.24, 1.29, 19.55], [-4.48, 0.0, 21.38], [-2.24, 1.29, 22.3], [-4.48, 2.59, 23.21], [-2.24, 1.29, 25.04], [-4.48, 2.59, 25.96], [-4.48, -0.01, 26.92], [-4.49, 2.59, 28.78], [-4.5, -0.01, 29.65], [-2.21, 1.32, 30.7], [-0.0, 2.59, 6.89], [-0.0, -0.0, 7.59], [-4.48, -2.59, 8.59], [-6.73, 3.88, 10.39], [-4.48, -2.59, 11.33], [0.0, 2.59, 12.23], [-4.48, -2.59, 14.06], [0.0, 2.59, 14.97], [0.0, 0.0, 15.89], [0.0, 2.59, 17.72], [0.0, 0.0, 18.64], [-4.48, -2.59, 19.55], [0.0, 0.0, 21.38], [-4.48, -2.59, 22.3], [0.0, 2.59, 23.21], [-4.48, -2.59, 25.04], [0.0, 2.59, 25.93], [0.0, 0.0, 26.92], [-6.73, -1.29, 28.72], [-6.73, -3.87, 29.65], [-4.52, -2.58, 30.7], [-2.24, -1.29, 6.89], [-2.24, 3.88, 7.59], [-6.73, 1.3, 8.59], [-2.24, 3.88, 10.39], [-6.73, 1.29, 11.33], [-2.24, 6.47, 12.23], [0.0, 5.18, 14.06], [-2.24, -1.29, 14.97], [-2.24, 3.88, 15.89], [-2.24, -1.29, 17.72], [-2.24, 3.88, 18.64], [0.0, 5.18, 19.55], [-2.24, 3.88, 21.38], [0.0, 5.18, 22.3], [-2.24, -1.29, 23.21], [0.0, 5.18, 25.04], [-2.24, -1.3, 25.96], [-2.24, 3.88, 26.92], [-2.24, 6.47, 28.78], [-2.23, 3.88, 29.65], [-6.71, 1.24, 30.73], [-5.59, 0.69, 54.67], [-1.1, 4.58, 53.12], [-6.71, 2.64, 51.56], [-5.59, 0.69, 48.56], [-1.1, 4.57, 47.0], [-6.71, 2.63, 45.44], [-5.59, 0.69, 42.4], [-1.1, 4.57, 40.84], [-6.71, 2.63, 39.28], [-5.53, 0.67, 36.25], [-1.04, 4.59, 34.73], [-0.0, 6.43, 33.06], [-5.59, -3.19, 54.67], [-1.1, 0.69, 53.12], [-6.71, -1.25, 51.56], [-5.59, -3.19, 48.56], [-1.1, 0.69, 47.0], [-6.71, -1.25, 45.44], [-5.59, -3.19, 42.4], [-1.1, 0.69, 40.84], [-6.71, -1.25, 39.28], [-5.64, -3.22, 36.25], [-1.15, 0.75, 34.72], [-6.71, -1.24, 33.03], [-2.22, 2.64, 54.67], [-4.46, 2.63, 53.12], [-3.34, 4.58, 51.56], [-2.23, 2.63, 48.56], [-4.47, 2.63, 47.0], [-3.35, 4.57, 45.44], [-2.23, 2.63, 42.4], [-4.47, 2.63, 40.84], [-3.35, 4.57, 39.28], [-2.24, 2.7, 36.25], [-4.47, 2.64, 34.67], [-3.41, 4.64, 33.06], [-2.22, -1.25, 54.67], [-4.46, -1.25, 53.12], [-3.34, 0.69, 51.56], [-2.23, -1.25, 48.56], [-4.47, -1.25, 47.0], [-3.35, 0.69, 45.44], [-2.23, -1.25, 42.4], [-4.47, -1.25, 40.84], [-3.35, 0.69, 39.28], [-2.24, -1.25, 36.22], [-4.5, -1.3, 34.72], [-3.29, 0.73, 33.06]], "largest_force_eV_per_A": 0.011}, "notes_on_the_results": {"warnings": ["In r²SCAN's narrower gaps the two crystals' bands overlap, so charge that passes between them may make the offsets too small."]}, "run_times": ["structure search with the learned potential PET-MAD and D3 (111 atoms): 134 s on 16 vCPUs (AMD EPYC).", "r²SCAN+rVV10 potentials and edges of a bulk crystal in our DFT code, 2 runs (3 atoms): 4 to 5 s each on 16 vCPUs (AMD EPYC, Intel Xeon).", "HSE06 band edges of a bulk crystal in our DFT code, 2 runs (3 atoms): 6 to 9 s each on 16 vCPUs (AMD EPYC).", "r²SCAN+rVV10 relaxation of a slab in our DFT code, 3 runs (48 to 111 atoms): 70 to 1,001 s each on 16 vCPUs (Intel Xeon).", "r²SCAN+rVV10 single point of a slab in our DFT code, 3 runs (48 to 111 atoms): 90 to 213 s each on 16 vCPUs (Intel Xeon)."]}